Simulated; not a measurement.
{"reaction": "MoOF4 + Al(CH3)3 → MoO(CH3)F3 + Al(CH3)2F", "what": "Exchange of ligands in the gas: F on Mo changes places with CH3 on the Al of Al(CH3)3.", "about": "One reaction of two uncharged molecules in the gas. The first is a precursor for atomic layer or chemical vapour deposition, a fragment of one or the product of its earlier exchanges, and the other a co-reactant, etchant, by-product or radical that it may meet. Such reactions run where doses overlap, and are only analogues of those on a surface. The reaction was listed by rule, so the same pair may react faster in another way, and its molecules may never have been made. Each is taken as a monomer, though some, such as BH3 and many of Al's, dimerise. Formulas show which atoms are joined, and no multiple bonds.", "method": {"program": "PySCF 2.15.1, in Gaussian basis sets with density fitting. Elements beyond Kr have scalar-relativistic core potentials, and lighter ones no relativity.", "search": "The learned potential OrbMol-v2 searched each molecule's shapes, conformers and spins. It sought the path from random guesses with the bonds half made, and by drawing the free molecules together, and followed each saddle down on both sides. Isomers of one complex are taken to interconvert freely.", "structures": "The lowest few forms of each molecule and the lowest path's saddles were relaxed in ωB97X-D3(BJ), in def2-TZVP with def2-SVP on C and H. So were that path's intermediates, and the reactants' complex and the deepest one where the potential binds them by over 34 kJ/mol, in one whole spin. That functional also gave the harmonic vibrations (by finite differences), the dipoles, the Mayer bond orders and the Hirshfeld charges, whose free atoms are spherical, spin-restricted Hartree–Fock ones. A structure that is marked as repeated is ωB97X-V's instead, as are its vibrations.", "energies": "Single points on those structures in def2-TZVPD, with no counterpoise correction. ωB97M-V is the main method, and each molecule has the spin that is lowest in it. Open shells are unrestricted, and so is a singlet saddle, pair's complex or molecule with a partly filled d shell, where ωB97X-D3(BJ) finds that lower. Those states were tested for stability only in that functional, from which the others start. The d⁰ molecules of Cr, Ru and Os were tested too, unless a doubt says otherwise, but are taken as open shells only where all four functionals prefer that by 8 kJ/mol or more, since exact exchange favours it. Other singlet molecules are restricted and untested. r²SCAN has no exact exchange, and usually puts barriers too low. Spin–orbit coupling is left out, but for the levels of free O, OH and halogen atoms, which are from separate first-order PBE0 runs in our DFT code.", "CCSD(T)": "On restricted Hartree–Fock orbitals with a frozen core, in def2-TZVPP, plus MP2's change on going to def2-QZVPP. It isn't extrapolated to a complete basis. Transition metals' outer s and p shells, and the d shells of Ga to Br and In to I, are correlated in these valence bases with no counterpoise correction, which overbinds their saddles and complexes (by up to 26 kJ/mol, or 39%, in a few tests in MP2).", "thermal_terms": "Ideal gases at 1 bar, of rigid rotors with unscaled harmonic vibrations, each in one conformer. The entropy of modes under about 100 cm⁻¹ is damped by Grimme's formula. All the methods share these terms.", "rates": "Transition-state theory from the free reactants over each saddle, with Eckart's tunnelling. That is in series with their meeting, as hard spheres 5 Å across, and with the products' parting, by detailed balance with such a meeting (or for a single product, with its falling apart at kT/h). They're forward rates, in the limit of high pressure, with any complex in a steady state. An error of 10 kJ/mol changes one eightfold at 300 °C. The shared entropies' error can be tenfold too, and isn't in the spread."}, "known_errors": ["Against measurements on small molecules, ωB97M-V missed three of our five marks. Its reaction enthalpies are off by 7 kJ/mol on average (8%) in 27 cases with no transition metal, which passed, and by 20 (24%) in 14 with one, which missed. Its 16 rates of abstraction are off threefold on average, which passed. Its 12 other rates are off twentyfold, and their changes between like cases by 106%, which missed. The worst are its only two of transition metals: Ti(NMe2)4 with NH3 is ten million times too slow, for no known reason, and Fe(CO)4 with H2, which changes spin, 20,000 times too fast. Its 20 activation energies are off by 7 kJ/mol (42%), which missed. In that order CCSD(T), which lacks that Ti case, is off by 6%, 16%, elevenfold, eightfold and 21%. Four more cases have no calculated rate. Nearly all the rates are of silanes and germanes, and none is of Mo, W, Ru, Rh or Ir, nor of an exchange between centres, a silylation, an addition to an oxo or a transfer of O.", "In 47 random cases with a rate, most of them small, a separate search from other random starts gave one over ten times higher in 1 (2%), by 300,000 times, and over ten times lower in 2.", "DFT refines only the potential's lowest saddle for a stage, unless that fails. "], "molecules": {"MoOF4": {"spin": "singlet", "reacting_bonds": ["Mo–F 1.84 Å, order 0.90"], "charges_e": ["Mo +1.13"], "dipole_D": 0.24, "symmetry_number": 4}, "Al(CH3)3": {"spin": "singlet", "reacting_bonds": ["Al–C 1.96 Å, order 1.05"], "dipole_D": 0.01, "symmetry_number": 6}, "MoO(CH3)F3": {"spin": "singlet", "reacting_bonds": ["Mo–C 2.11 Å, order 1.09"], "charges_e": ["Mo +1.04"], "dipole_D": 1.86, "symmetry_number": 1}, "Al(CH3)2F": {"spin": "singlet", "reacting_bonds": ["Al–F 1.67 Å, order 1.06"], "charges_e": ["Al +0.65"], "dipole_D": 1.97, "symmetry_number": 2}}, "reaction_enthalpy_at_298_K_kJ_mol": {"ωB97M-V": -84.2, "PW6B95-D3(BJ)": -84.9, "PBE0-D3(BJ)": -78.9, "r²SCAN-D4": -69.9, "CCSD(T)": -91.8, "range": "21.9 kJ/mol, 27% of their mean size", "signs": "agree"}, "of_which_zero_point_kJ_mol": 3.2, "reaction_entropy_at_298_K_J_mol_K": 17.1, "ωB97M-V_reaction_free_energy_at_1_bar_kJ_mol": {"100 °C": -90.9, "200 °C": -93.2, "300 °C": -95.5, "400 °C": -97.8}, "paths": [{"whole_spin": "singlet", "tries": 64, "path": "The lowest found. A lower one may exist.", "stages": [{"no_barrier": "On the potential the free reactants can fall together into an intermediate with both the old and the new bonds with no barrier. ωB97X-D3(BJ) single points at 18 places on that approach, from +2 to -88 kJ/mol over those molecules in their lowest spins, show none over 4 kJ/mol, though one between two of them wouldn't show, and that functional and basis tend to bind more than ωB97M-V does."}, {"saddle_between": "an intermediate with both the old and the new bonds and the products' complex, by descents on the potential, whose saddle is like this one", "imaginary_mode_cm-1": "69i", "enthalpy_over_the_free_reactants_at_298_K_kJ_mol": {"ωB97M-V": -60.0, "PW6B95-D3(BJ)": -65.2, "PBE0-D3(BJ)": -55.1, "r²SCAN-D4": -55.8, "range": "10.1 kJ/mol, 17% of their mean size", "signs": "agree"}, "of_which_zero_point_kJ_mol": 7.7, "entropy_at_298_K_J_mol_K": -177.7, "parting": ["Mo–F 2.40 Å, order 0.21", "Al–C 2.51 Å, order 0.18"], "forming": ["Mo–C 2.19 Å, order 0.98", "Al–F 1.71 Å, order 0.79"], "charge_on_the_first_reactants_atoms_e": -0.16, "structure_Å": "Mo 0.00 0.00 0.00; F 1.42 1.05 0.57; F -1.27 -1.34 -0.02; F -1.80 1.10 1.14; F 1.15 -1.07 -0.93; O -0.65 1.13 -1.01; Al -2.14 0.50 2.71; C 0.10 -0.47 2.14; H -0.70 -1.13 2.53; H 0.99 -1.13 2.13; H 0.35 0.37 2.80; C -1.68 1.69 4.16; H -0.90 2.42 3.88; H -1.32 1.14 5.04; H -2.56 2.27 4.49; C -3.39 -0.98 2.76; H -4.43 -0.61 2.77; H -3.27 -1.60 3.67; H -3.28 -1.64 1.88"}]}], "rates": {"°C": [100, 200, 300, 400], "log10_rate_constant_cm3_per_molecule_and_s": {"ωB97M-V": [-9.5, -9.6, -10.0, -10.5], "PW6B95-D3(BJ)": [-9.5, -9.5, -9.7, -10.2], "PBE0-D3(BJ)": [-9.5, -9.7, -10.4, -10.9], "r²SCAN-D4": [-9.5, -9.7, -10.3, -10.8], "range": [0.0, 0.2, 0.7, 0.7]}, "ωB97M-V_log10_chance_per_collision": [0.0, -0.1, -0.6, -1.2], "ωB97M-V_limited_at_300_°C_by": "a saddle", "ωB97M-V_tunnelling_factor_at_the_highest_saddle": [1.0, 1.0, 1.0, 1.0]}, "doubts": ["Some of these results are doubtful; see the notes after them."], "notes_on_the_results": {"doubts": ["Its highest saddle lies below the free reactants in electronic energy, where transition-state theory overstates the rate."]}, "run_times": ["search over shapes, conformers and spins, with the learned potential OrbMol-v2, 4 runs (6 to 13 atoms): 19 to 26 s each on 4 vCPUs (AMD EPYC).", "ωB97X-D3(BJ) relaxations and vibrations, and single points in four functionals, in PySCF, 2 runs (6 to 9 atoms): 175 to 326 s each on 8 vCPUs (AMD EPYC).", "ωB97X-D3(BJ) relaxations and vibrations, and single points in four functionals, in PySCF, 2 runs (10 to 13 atoms): 127 to 320 s each on 4 vCPUs (AMD EPYC).", "search for a reaction's path, with the learned potential OrbMol-v2 (19 atoms): 497 s on 16 vCPUs (AMD EPYC).", "ωB97X-D3(BJ) single points along a path, in PySCF (19 atoms): 421 s on 16 vCPUs (AMD EPYC).", "ωB97X-D3(BJ) saddle search and vibrations, and single points in four functionals, in PySCF (19 atoms): 1,441 s on 16 vCPUs (AMD EPYC).", "ωB97X-D3(BJ) relaxation of a complex, its vibrations, and single points in four functionals, in PySCF, 3 runs (19 atoms): 1,566 to 2,490 s each on 16 vCPUs (AMD EPYC).", "ωB97X-V relaxation of a complex, its vibrations, and single points in four functionals, in PySCF, 2 runs (19 atoms): 1,445 to 3,982 s each on 32 vCPUs (AMD EPYC).", "CCSD(T) in a triple-zeta basis, and MP2 in that and a quadruple-zeta one, in PySCF, 3 runs (6 to 13 atoms): 176 to 485 s each on 8 vCPUs (AMD EPYC).", "CCSD(T) in a triple-zeta basis, and MP2 in that and a quadruple-zeta one, in PySCF (9 atoms): 517 s on 16 vCPUs (AMD EPYC)."]}